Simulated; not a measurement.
{"series": "Ordered monolayers: R = 1H,1H,2H,2H-perfluorohexyl; bare anatase TiO₂(101); 2.07 molecules per nm²", "what_changes": "the head", "about": "These values are gathered from the members' own records, and the series may have further members that aren't given here. A pair of members is compared in the methods that have both. The methods disagree on it if two put it in opposite orders, each by more than any stated margin, and it's otherwise too close to tell if one is within that margin. Signs are counted likewise. A percentage is null where the mean size is within the margin. Agreement between methods doesn't show that they're right.", "quantities": [{"quantity": "the energy of the equation, per molecule, in eV", "methods_and_checks": ["Plane-wave PAW DFT in VASP 6.6.1, at 0 K with no vibrations. rev-vdW-DF2 relaxed the structures, and r²SCAN+rVV10, optB88-vdW and BEEF-vdW are single points on those. These calculations missed our marks against measured monolayers, as their changes of work function are off by 69 to 87%, mostly too negative, and their energies are unchecked. A second, harder search of 55 random layers found a packing over 0.1 eV lower for 3 of them, by up to 0.3 eV (16%). It moved their changes of work function, which depend strongly on the packing, by about 0.14 eV (12%) on average, and by up to 1.6 eV."], "members": [{"member": "R–COOH → RCOO* + H*", "rev-vdW-DF2": -1.71, "r²SCAN+rVV10": -2.0, "optB88-vdW": -2.11, "BEEF-vdW": -1.39}, {"member": "R–PO(OH)₂ → RPO₃H* + H*", "rev-vdW-DF2": -2.56, "r²SCAN+rVV10": -2.91, "optB88-vdW": -2.97, "BEEF-vdW": -2.1}, {"member": "R–SH → RS* + H*", "note": "Protons moved as it relaxed. In each cell the molecules have given none to the face, where by the equation they give 2. The values are of the relaxed structure.", "rev-vdW-DF2": -1.25, "r²SCAN+rVV10": -1.42, "optB88-vdW": -1.6, "BEEF-vdW": -1.02}], "agreement": {"margin": 0.1, "all methods": {"on_each_member's_sign": {"agree": 3, "disagree": 0}, "on_each_pair's_order": {"agree": 3, "disagree": 0}}, "r²SCAN+rVV10 against rev-vdW-DF2": {"on_each_member's_sign": {"agree": 3, "disagree": 0}, "on_each_pair's_order": {"agree": 3, "disagree": 0}, "mean_difference": -0.27, "mean_absolute_difference_as_percent_of_the_mean_size": 14.7, "mean_absolute_difference_in_changes_between_members_as_percent_of_their_mean_size": 13.7}, "optB88-vdW against rev-vdW-DF2": {"on_each_member's_sign": {"agree": 3, "disagree": 0}, "on_each_pair's_order": {"agree": 3, "disagree": 0}, "mean_difference": -0.387, "mean_absolute_difference_as_percent_of_the_mean_size": 21.0, "mean_absolute_difference_in_changes_between_members_as_percent_of_their_mean_size": 4.6}, "BEEF-vdW against rev-vdW-DF2": {"on_each_member's_sign": {"agree": 3, "disagree": 0}, "on_each_pair's_order": {"agree": 3, "disagree": 0}, "mean_difference": 0.337, "mean_absolute_difference_as_percent_of_the_mean_size": 18.3, "mean_absolute_difference_in_changes_between_members_as_percent_of_their_mean_size": 17.6}}}, {"quantity": "the change of work function, in eV", "methods_and_checks": ["Plane-wave PAW DFT in VASP 6.6.1, at 0 K with no vibrations. rev-vdW-DF2 relaxed the structures, and r²SCAN+rVV10, optB88-vdW and BEEF-vdW are single points on those. These calculations missed our marks against measured monolayers, as their changes of work function are off by 69 to 87%, mostly too negative, and their energies are unchecked. A second, harder search of 55 random layers found a packing over 0.1 eV lower for 3 of them, by up to 0.3 eV (16%). It moved their changes of work function, which depend strongly on the packing, by about 0.14 eV (12%) on average, and by up to 1.6 eV."], "members": [{"member": "R–COOH → RCOO* + H*", "rev-vdW-DF2": -0.45, "r²SCAN+rVV10": -0.44, "optB88-vdW": -0.45, "BEEF-vdW": -0.4}, {"member": "R–PO(OH)₂ → RPO₃H* + H*", "rev-vdW-DF2": -0.15, "r²SCAN+rVV10": -0.12, "optB88-vdW": -0.15, "BEEF-vdW": -0.1}, {"member": "R–SH → RS* + H*", "note": "Protons moved as it relaxed. In each cell the molecules have given none to the face, where by the equation they give 2. The values are of the relaxed structure.", "rev-vdW-DF2": -0.73, "r²SCAN+rVV10": -0.75, "optB88-vdW": -0.74, "BEEF-vdW": -0.72}], "agreement": {"margin": 0.3, "all methods": {"on_each_member's_sign": {"agree": 2, "disagree": 0, "too_close_to_tell": 1}, "on_each_pair's_order": {"agree": 1, "disagree": 0, "too_close_to_tell": 2}}, "r²SCAN+rVV10 against rev-vdW-DF2": {"on_each_member's_sign": {"agree": 2, "disagree": 0, "too_close_to_tell": 1}, "on_each_pair's_order": {"agree": 1, "disagree": 0, "too_close_to_tell": 2}, "mean_difference": 0.00667, "mean_absolute_difference_as_percent_of_the_mean_size": 4.5, "mean_absolute_difference_in_changes_between_members_as_percent_of_their_mean_size": 8.6}, "optB88-vdW against rev-vdW-DF2": {"on_each_member's_sign": {"agree": 2, "disagree": 0, "too_close_to_tell": 1}, "on_each_pair's_order": {"agree": 1, "disagree": 0, "too_close_to_tell": 2}, "mean_difference": -0.00333, "mean_absolute_difference_as_percent_of_the_mean_size": 0.8, "mean_absolute_difference_in_changes_between_members_as_percent_of_their_mean_size": 1.7}, "BEEF-vdW against rev-vdW-DF2": {"on_each_member's_sign": {"agree": 2, "disagree": 0, "too_close_to_tell": 1}, "on_each_pair's_order": {"agree": 1, "disagree": 0, "too_close_to_tell": 2}, "mean_difference": 0.0367, "mean_absolute_difference_as_percent_of_the_mean_size": 8.3, "mean_absolute_difference_in_changes_between_members_as_percent_of_their_mean_size": 6.9}}}]}